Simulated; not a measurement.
{"material": "Pnma GeS(100) on P6₃mc BeO(10-10)", "family": "junctions of semiconductors and insulators", "design": {"substrate": "BeO", "film": "GeS", "fit": 1}, "method": "One abrupt interface between two stoichiometric slabs in vacuum, at 0 K, with the film strained to the substrate. Indices are on the axes of each space group's standard setting. Each crystal was relaxed beforehand in r²SCAN+rVV10 in VASP. The learned potential PET-MAD ranked its faces and endings, and with D3 chose the arrangement, and but for magnetic metals and some other magnets set the film's thinning and inner displacements and each slab's far face, which DFT holds as they are. r²SCAN+rVV10 in our DFT code (PAW, 480 eV, dipole correction) relaxed up to 6 Å on each side of the interface, and the same atoms of each slab alone, for up to three pairs of endings. The values are those of the pair with the highest work of separation less the cost of its two cuts, which is the potential's less what the bare slabs gain in DFT. Band edges are those of the unstrained bulk crystals in HSE06, plus any spin–orbit shift from r²SCAN in VASP, lined up by the atoms' potentials in each slab's middle, and followed to the interface along any field there.", "check_against_measurements": {"summary": "The valence offsets were compared with published measurements on 103 pairs, whatever face was measured, and the conduction offsets on 40, many of them derived from measured gaps. They were 0.91 and 0.93 eV off (root mean square). Half of the valence offsets were within 0.38 eV, but 19 missed by over 1 eV, and the worst by 3.9 eV. Sorted afterwards, those with a face that is said to be made neutral by a partly filled plane, or with a warning of a field, did no better than predicting no change, and those with a gap of over 6 eV were about 1.2 eV off. The work and the dipole are unchecked. About a fifth of the library was added after this comparison: most of its magnets, ordered alloys and semimetals, every crystal of over 24 atoms, and those with Pr, Nd or a noble gas.", "properties": {"valence offset": {"bar": "missed, with a mean error in a change of 0.92 eV, against a bar of 0.35 and 1.76 for predicting no change", "least_change_taken_as_resolved": "0.95 eV"}, "conduction offset": {"bar": "missed, with a mean error in a change of 0.70 eV, against a bar of 0.35 and 1.42 for predicting no change", "least_change_taken_as_resolved": "0.95 eV"}}}, "warnings": ["Nothing tests how far the two crystals would react in time, or whether this interface could be grown. Other faces, endings or oxygen contents can give very different values."], "substrate": {"formula": "BeO", "space_group": "P6_3mc", "lattice_lengths_A": [2.689, 2.689, 4.366], "face": "(10-10)", "cells_in_the_ending": 1, "outer_planes_before_relaxing": "BeO, BeO at 0.8 Å, BeO at 2.3 Å", "on_the_relaxed_bare_face": "each element's outermost atom lies at a depth of 0.0 Å for O and 0.2 Å for Be", "hse06_gap_eV": 9.59, "r2scan_rvv10_gap_without_spin_orbit_coupling_eV": 8.51, "spin_orbit_coupling_included": false, "bare_ionisation_energy_eV": 8.48, "bare_electron_affinity_eV": -1.11}, "film": {"formula": "GeS", "space_group": "Pnma", "lattice_lengths_A": [10.519, 3.602, 4.409], "face": "(100)", "cells_in_the_ending": 1, "outer_planes_before_relaxing": "GeS, GeS at 2.5 Å", "on_the_relaxed_bare_face": "each element's outermost atom lies at a depth of 0.0 Å for Ge and 0.3 Å for S", "note": "The lattice lengths are the unstrained crystal's, and the bare levels the strained film's.", "hse06_gap_eV": 1.69, "r2scan_rvv10_gap_without_spin_orbit_coupling_eV": 1.3, "spin_orbit_coupling_included": true, "bare_ionisation_energy_eV": 5.14, "bare_electron_affinity_eV": 3.45}, "fit": "3 cells of GeS(100) on 4 of BeO(10-10), with [001] along [0001], in 47.0 Å² and 172 atoms; the film is strained by −0.5% and −1.0% in the plane and +0.4% along its normal", "values": {"valence_offset_eV": 3.87, "conduction_offset_eV": -4.03, "work_of_separation_J_per_m2": 0.46, "shortest_distance_across_A": 2.8, "interface_dipole_eV": 0.53, "alignment": "straddling (type I), with the lower conduction edge in GeS and the higher valence edge in GeS"}, "standard_errors": {}, "definitions": {"valence_offset_eV": "The film's valence edge less the substrate's.", "conduction_offset_eV": "The film's conduction edge less the substrate's.", "work_of_separation_J_per_m2": "The energy to part the interface into two relaxed slabs, with the film still strained.", "shortest_distance_across_A": "The shortest distance between an atom of the substrate and one of the film.", "interface_dipole_eV": "How far joining raises the film's levels against the substrate's, from where a common vacuum level puts them."}, "search": ["the learned potential PET-MAD, with D3's dispersion, relaxed 32 placings, and has a work of separation of 0.59 J/m² for this one", "BeO ends, before relaxing and in one cell of its face, in BeO, BeO at 0.8 Å, BeO at 2.3 Å", "GeS ends, before relaxing and in one cell of its face, in GeS, GeS at 2.5 Å"], "other_endings": [], "bonding": "shortest distance across 2.80 Å (Ge–O, the film's atom first); contacts within 1.17 times their covalent radii and 0.7 Å of both atoms' shortest: none", "structure": {"cell_A": [[0.0, 4.366, 0.0], [-10.755, 0.0, 0.0], [0.0, 0.0, 56.0]], "symbols": "Be O Be O Be O Be O Be O Be O Be O Be O Be O Be O Be O Be O Be O Be O Be O Be O Be O Be O Be O Be O Be O Be O Be O Be O Be O Be O Be O Be O Be O Be O Be O Be O Be O Be O Be O Be O Be O Be O Be O Be O Be O Be O Be O Be O Be O Be O Be O Be O Be O Be O Be O Be O Be O Be O Be O Be O Ge S S Ge Ge S S Ge Ge S S Ge Ge S S Ge Ge S S Ge Ge S S Ge Ge S S Ge Ge S S Ge Ge S S Ge Ge S S Ge Ge S S Ge Ge S S Ge Ge S S Ge Ge S S Ge Ge S S Ge", "substrate_atoms": 112, "positions_from_the_learned_potential_A": [[-5.38, 4.23, 7.6], [-5.38, 2.74, 7.37], [-6.72, 2.2, 8.01], [-6.72, 0.54, 8.07], [-6.72, 4.35, 9.7], [-6.72, 2.72, 9.67], [-5.38, 2.19, 10.42], [-5.38, 0.54, 10.43], [-5.38, 4.37, 11.98], [-5.38, 2.72, 11.98], [-6.72, 2.18, 12.76], [-6.72, 0.53, 12.76], [-6.72, 4.37, 14.31], [-6.72, 2.72, 14.31], [-5.38, 2.18, 15.08], [-5.38, 0.53, 15.08], [-5.38, 4.37, 16.64], [-5.38, 2.72, 16.64], [-6.72, 2.18, 17.41], [-6.72, 0.53, 17.41], [-6.72, 0.01, 18.96], [-6.72, 2.72, 18.98], [-8.07, 2.16, 19.69], [-8.06, 0.54, 19.72], [-5.38, 0.02, 21.36], [-5.38, 2.73, 21.34], [-6.73, 2.06, 21.82], [-6.73, 0.56, 22.01], [-2.69, 4.23, 7.6], [-2.69, 2.74, 7.37], [-4.03, 2.2, 8.01], [-4.04, 0.54, 8.07], [-4.03, 4.35, 9.7], [-4.03, 2.72, 9.67], [-2.69, 2.19, 10.42], [-2.69, 0.54, 10.43], [-2.69, 4.37, 11.98], [-2.69, 2.72, 11.98], [-4.03, 2.18, 12.76], [-4.03, 0.53, 12.76], [-4.03, 4.37, 14.31], [-4.03, 2.72, 14.31], [-2.69, 2.18, 15.08], [-2.69, 0.53, 15.08], [-2.69, 4.37, 16.64], [-2.69, 2.72, 16.64], [-4.03, 2.18, 17.41], [-4.03, 0.53, 17.41], [-4.03, 0.01, 18.96], [-4.03, 2.72, 18.98], [-5.38, 2.17, 19.69], [-5.38, 0.54, 19.74], [-2.68, 0.02, 21.36], [-2.69, 2.73, 21.33], [-4.03, 2.07, 21.82], [-4.03, 0.58, 22.03], [-0.0, 4.23, 7.6], [-0.0, 2.74, 7.37], [-1.35, 2.2, 8.01], [-1.35, 0.54, 8.07], [-1.34, 4.35, 9.7], [-1.35, 2.72, 9.67], [-0.0, 2.19, 10.42], [-0.0, 0.54, 10.43], [-0.0, 4.37, 11.98], [-0.0, 2.72, 11.98], [-1.34, 2.18, 12.76], [-1.34, 0.53, 12.76], [-1.34, 4.37, 14.31], [-1.34, 2.72, 14.31], [-0.0, 2.18, 15.08], [-0.0, 0.53, 15.08], [-0.0, 4.37, 16.64], [-0.0, 2.72, 16.64], [-1.34, 2.18, 17.41], [-1.34, 0.53, 17.41], [-1.34, 0.01, 18.96], [-1.35, 2.72, 18.98], [-2.69, 2.17, 19.69], [-2.69, 0.54, 19.74], [-10.75, 0.01, 21.33], [-10.75, 2.72, 21.32], [-1.34, 2.06, 21.81], [-1.33, 0.56, 22.01], [-8.07, 4.23, 7.6], [-8.07, 2.74, 7.37], [-9.41, 2.2, 8.01], [-9.41, 0.54, 8.07], [-9.41, 4.35, 9.7], [-9.41, 2.72, 9.67], [-8.07, 2.19, 10.42], [-8.07, 0.54, 10.43], [-8.07, 4.37, 11.98], [-8.07, 2.72, 11.98], [-9.41, 2.18, 12.76], [-9.41, 0.53, 12.76], [-9.41, 4.37, 14.31], [-9.41, 2.72, 14.31], [-8.07, 2.18, 15.08], [-8.07, 0.53, 15.08], [-8.07, 4.37, 16.64], [-8.07, 2.72, 16.64], [-9.41, 2.18, 17.41], [-9.41, 0.53, 17.41], [-9.41, 0.01, 18.96], [-9.41, 2.72, 18.98], [-10.75, 2.16, 19.69], [-0.0, 0.54, 19.72], [-8.07, 0.01, 21.33], [-8.07, 2.72, 21.32], [-9.41, 2.05, 21.81], [-9.41, 0.55, 21.99], [-2.2, 1.95, 48.63], [-0.41, 3.56, 48.31], [-2.2, 1.38, 46.28], [-0.41, 4.15, 45.98], [-2.2, 3.15, 43.23], [-0.41, 1.55, 42.94], [-2.19, 3.73, 40.86], [-0.4, 0.97, 40.57], [-2.21, 2.09, 37.95], [-0.41, 3.69, 37.66], [-2.2, 1.51, 35.58], [-0.4, 4.27, 35.28], [-2.2, 3.15, 32.67], [-0.41, 1.55, 32.38], [-2.19, 3.73, 30.29], [-0.4, 0.97, 30.0], [-2.2, 2.04, 27.26], [-0.41, 3.65, 27.01], [-2.21, 1.46, 24.89], [-0.41, 4.22, 24.61], [-5.79, 1.95, 48.63], [-3.99, 3.56, 48.31], [-5.78, 1.38, 46.28], [-3.99, 4.15, 45.98], [-5.79, 3.15, 43.23], [-3.99, 1.55, 42.94], [-5.78, 3.73, 40.86], [-3.99, 0.97, 40.57], [-5.79, 2.09, 37.95], [-4.0, 3.69, 37.66], [-5.78, 1.51, 35.58], [-3.99, 4.27, 35.28], [-5.79, 3.15, 32.67], [-3.99, 1.55, 32.38], [-5.78, 3.73, 30.29], [-3.99, 0.97, 30.0], [-5.78, 2.04, 27.26], [-3.99, 3.65, 27.03], [-5.78, 1.46, 24.9], [-3.99, 4.2, 24.6], [-9.37, 1.95, 48.63], [-7.57, 3.56, 48.31], [-9.37, 1.38, 46.28], [-7.58, 4.15, 45.98], [-9.37, 3.15, 43.23], [-7.58, 1.55, 42.94], [-9.36, 3.73, 40.86], [-7.57, 0.97, 40.57], [-9.38, 2.09, 37.95], [-7.58, 3.69, 37.66], [-9.37, 1.51, 35.58], [-7.57, 4.27, 35.28], [-9.37, 3.15, 32.67], [-7.58, 1.55, 32.38], [-9.36, 3.73, 30.29], [-7.57, 0.97, 30.0], [-9.37, 2.05, 27.26], [-7.57, 3.65, 27.01], [-9.37, 1.48, 24.9], [-7.57, 4.22, 24.6]], "relaxed_positions_A": [[-5.38, 4.23, 7.6], [-5.38, 2.74, 7.37], [-6.72, 2.2, 8.01], [-6.72, 0.54, 8.07], [-6.72, 4.35, 9.7], [-6.72, 2.72, 9.67], [-5.38, 2.19, 10.42], [-5.38, 0.54, 10.43], [-5.38, 4.37, 11.98], [-5.38, 2.72, 11.98], [-6.72, 2.18, 12.76], [-6.72, 0.53, 12.76], [-6.72, 4.37, 14.31], [-6.72, 2.72, 14.31], [-5.38, 2.18, 15.08], [-5.38, 0.53, 15.08], [-5.38, 4.37, 16.64], [-5.38, 2.72, 16.64], [-6.72, 2.18, 17.41], [-6.72, 0.53, 17.41], [-6.72, 0.01, 18.97], [-6.72, 2.72, 18.97], [-8.07, 2.17, 19.71], [-8.07, 0.54, 19.72], [-5.38, 0.03, 21.38], [-5.38, 2.73, 21.34], [-6.72, 2.07, 21.85], [-6.73, 0.57, 22.01], [-2.69, 4.23, 7.6], [-2.69, 2.74, 7.37], [-4.03, 2.2, 8.01], [-4.04, 0.54, 8.07], [-4.03, 4.35, 9.7], [-4.03, 2.72, 9.67], [-2.69, 2.19, 10.42], [-2.69, 0.54, 10.43], [-2.69, 4.37, 11.98], [-2.69, 2.72, 11.98], [-4.03, 2.18, 12.76], [-4.03, 0.53, 12.76], [-4.03, 4.37, 14.31], [-4.03, 2.72, 14.31], [-2.69, 2.18, 15.08], [-2.69, 0.53, 15.08], [-2.69, 4.37, 16.64], [-2.69, 2.72, 16.64], [-4.03, 2.18, 17.41], [-4.03, 0.53, 17.41], [-4.03, 0.01, 18.98], [-4.03, 2.72, 18.98], [-5.38, 2.17, 19.71], [-5.38, 0.54, 19.73], [-2.69, 0.02, 21.37], [-2.69, 2.73, 21.34], [-4.03, 2.08, 21.85], [-4.03, 0.58, 22.02], [-0.0, 4.23, 7.6], [-0.0, 2.74, 7.37], [-1.35, 2.2, 8.01], [-1.35, 0.54, 8.07], [-1.34, 4.35, 9.7], [-1.35, 2.72, 9.67], [-0.0, 2.19, 10.42], [0.0, 0.54, 10.43], [0.0, 4.37, 11.98], [0.0, 2.72, 11.98], [-1.34, 2.18, 12.76], [-1.34, 0.53, 12.76], [-1.34, 4.37, 14.31], [-1.34, 2.72, 14.31], [0.0, 2.18, 15.08], [0.0, 0.53, 15.08], [0.0, 4.37, 16.64], [0.0, 2.72, 16.64], [-1.34, 2.18, 17.41], [-1.34, 0.53, 17.41], [-1.34, 0.01, 18.97], [-1.35, 2.72, 18.97], [-2.69, 2.17, 19.71], [-2.69, 0.54, 19.73], [-10.75, 0.01, 21.36], [-10.75, 2.72, 21.33], [-1.34, 2.07, 21.85], [-1.34, 0.57, 22.0], [-8.07, 4.23, 7.6], [-8.07, 2.74, 7.37], [-9.41, 2.2, 8.01], [-9.41, 0.54, 8.07], [-9.41, 4.35, 9.7], [-9.41, 2.72, 9.67], [-8.07, 2.19, 10.42], [-8.07, 0.54, 10.43], [-8.07, 4.37, 11.98], [-8.07, 2.72, 11.98], [-9.41, 2.18, 12.76], [-9.41, 0.53, 12.76], [-9.41, 4.37, 14.31], [-9.41, 2.72, 14.31], [-8.07, 2.18, 15.08], [-8.07, 0.53, 15.08], [-8.07, 4.37, 16.64], [-8.07, 2.72, 16.64], [-9.41, 2.18, 17.41], [-9.41, 0.53, 17.41], [-9.41, 0.01, 18.97], [-9.41, 2.72, 18.97], [-10.75, 2.17, 19.71], [-0.0, 0.54, 19.72], [-8.07, 0.01, 21.36], [-8.07, 2.72, 21.33], [-9.41, 2.05, 21.86], [-9.41, 0.55, 22.0], [-2.21, 1.89, 48.62], [-0.41, 3.49, 48.31], [-2.2, 1.32, 46.27], [-0.41, 4.09, 45.97], [-2.21, 3.08, 43.23], [-0.41, 1.49, 42.94], [-2.2, 3.67, 40.85], [-0.41, 0.9, 40.56], [-2.21, 2.03, 37.94], [-0.42, 3.62, 37.65], [-2.2, 1.44, 35.57], [-0.41, 4.21, 35.28], [-2.21, 3.08, 32.66], [-0.41, 1.49, 32.37], [-2.2, 3.67, 30.29], [-0.41, 0.9, 30.0], [-2.2, 2.0, 27.34], [-0.41, 3.61, 27.07], [-2.2, 1.4, 24.97], [-0.41, 4.17, 24.71], [-5.79, 1.89, 48.62], [-4.0, 3.49, 48.31], [-5.79, 1.32, 46.27], [-4.0, 4.09, 45.97], [-5.79, 3.08, 43.23], [-4.0, 1.49, 42.94], [-5.78, 3.67, 40.85], [-3.99, 0.9, 40.56], [-5.8, 2.03, 37.94], [-4.0, 3.62, 37.65], [-5.79, 1.44, 35.57], [-3.99, 4.21, 35.28], [-5.79, 3.08, 32.66], [-4.0, 1.49, 32.37], [-5.78, 3.67, 30.29], [-3.99, 0.9, 30.0], [-5.78, 2.0, 27.34], [-3.99, 3.61, 27.08], [-5.78, 1.4, 24.97], [-3.99, 4.15, 24.7], [-9.38, 1.89, 48.62], [-7.58, 3.49, 48.31], [-9.37, 1.32, 46.27], [-7.58, 4.09, 45.97], [-9.38, 3.08, 43.23], [-7.58, 1.49, 42.94], [-9.37, 3.67, 40.85], [-7.58, 0.9, 40.56], [-9.38, 2.03, 37.94], [-7.59, 3.62, 37.65], [-9.37, 1.44, 35.57], [-7.58, 4.21, 35.28], [-9.38, 3.08, 32.66], [-7.58, 1.49, 32.37], [-9.37, 3.67, 30.29], [-7.58, 0.9, 30.0], [-9.37, 2.01, 27.34], [-7.57, 3.61, 27.07], [-9.37, 1.42, 24.98], [-7.58, 4.17, 24.71]], "largest_force_eV_per_A": 0.054}, "run_times": ["structure search with the learned potential PET-MAD and D3 (172 atoms): 339 s on 16 vCPUs (Intel Xeon).", "r²SCAN+rVV10 potentials and edges of a bulk crystal in our DFT code, 2 runs (4 to 8 atoms): 3 to 6 s each on 16 vCPUs (AMD EPYC, Intel Xeon).", "HSE06 band edges of a bulk crystal in our DFT code, 2 runs (4 to 8 atoms): 4 to 6 s each on 16 vCPUs (AMD EPYC).", "r²SCAN+rVV10 relaxation of a slab in our DFT code, 3 runs (60 to 172 atoms): 37 to 335 s each on 16 vCPUs (AMD EPYC, Intel Xeon).", "r²SCAN+rVV10 single point of a slab in our DFT code, 3 runs (60 to 172 atoms): 26 to 187 s each on 16 vCPUs (AMD EPYC, Intel Xeon)."]}